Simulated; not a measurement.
{"formula": "SrInTaO5", "space_group": "C2/c", "property": "infrared spectrum", "method": {"name": "r²SCAN, from the harmonic vibrations at Γ and the Born charges", "program": "dft", "known_error": "In our tests of r²SCAN on 200 measured infrared and Raman lines of 41 crystals, half of the frequencies were within 1.6% and nine in ten within 7%, soft ones worst, but no intensity was compared with a measurement."}, "notes": ["By symmetry, the optical modes are 9Ag + 12Bg, seen in Raman spectra alone; and 11Au + 13Bu, seen in infrared spectra alone.", "Only a few kinds of bond are examined in naming a mode's motion, so it may also stretch others.", "The lines are at their harmonic, transverse frequencies. Stability away from Γ wasn't calculated. Intensities are areas, averaged over directions and for a mole of the formula as it's written. A relative one has the largest as 100, and is null where symmetry forbids the line. Brackets give the direction of the field that is absorbed. Only the main shares of the kinetic energy are given.", "The values leave out spin–orbit coupling.", "The remaining notes are on the crystal's structure and ground state.", "In a wide-gap oxide of Ti, V, Nb, Ta, Mo or W, the gap in r²SCAN is typically 0 to 15% below the measured edge of absorption, by our tests."], "structure": {"cell": {"a": 7.091, "b": 9.601, "c": 7.678, "beta": 113.99}, "sites": [["Sr", "4e", 0, 0.3234, 0.25], ["In", "4e", 0, 0.6885, 0.25], ["Ta", "4a", 0, 0, 0], ["O", "4e", 0, 0.0516, 0.25], ["O", "8f", 0.0956, 0.196, 0.5801], ["O", "8f", 0.2068, 0.4515, 0.9198]], "relaxed_in": "r²SCAN", "starting_structure": "a guess, made by putting other elements into a known structure and scaling its cell"}, "values": {"infrared_active_lines": 24, "strongest_line_cm-1": 505, "its_intensity_km_per_mol": 1647, "total_intensity_km_per_mol": 9038, "highest_polar_longitudinal_frequency_cm-1": 774, "lines": [{"frequency_cm-1": 42, "symmetry": "Bu (⊥ b)", "relative_intensity": 33, "raman_active": false, "kinetic_energy": "Ta 63%, In 18%, O 17%"}, {"frequency_cm-1": 46, "symmetry": "Bg", "relative_intensity": null, "raman_active": true, "kinetic_energy": "O 59%, Sr 31%"}, {"frequency_cm-1": 75, "symmetry": "Bu (⊥ b)", "relative_intensity": 3, "raman_active": false, "kinetic_energy": "Sr 47%, Ta 31%, O 21%"}, {"frequency_cm-1": 82, "symmetry": "Bg", "relative_intensity": null, "raman_active": true, "kinetic_energy": "In 51%, O 28%, Sr 21%"}, {"frequency_cm-1": 90, "symmetry": "Ag", "relative_intensity": null, "raman_active": true, "kinetic_energy": "In 51%, O 29%, Sr 20%"}, {"frequency_cm-1": 91, "symmetry": "Bu (⊥ b)", "relative_intensity": 13, "raman_active": false, "kinetic_energy": "In 43%, O 27%, Ta 19%"}, {"frequency_cm-1": 98, "symmetry": "Au (∥ b)", "relative_intensity": 0, "raman_active": false, "kinetic_energy": "Ta 56%, O 22%"}, {"frequency_cm-1": 105, "symmetry": "Bg", "relative_intensity": null, "raman_active": true, "kinetic_energy": "In 46%, Sr 42%"}, {"frequency_cm-1": 126, "symmetry": "Bu (⊥ b)", "relative_intensity": 5, "raman_active": false, "kinetic_energy": "Sr 60%, Ta 16%"}, {"frequency_cm-1": 137, "symmetry": "Bg", "relative_intensity": null, "raman_active": true, "kinetic_energy": "Sr 75%, O 22%"}, {"frequency_cm-1": 147, "symmetry": "Ag", "relative_intensity": null, "raman_active": true, "kinetic_energy": "Sr 79%"}, {"frequency_cm-1": 149, "symmetry": "Au (∥ b)", "relative_intensity": 2, "raman_active": false, "kinetic_energy": "Sr 56%, O 23%"}, {"frequency_cm-1": 150, "symmetry": "Bu (⊥ b)", "relative_intensity": 10, "raman_active": false, "kinetic_energy": "O 52%, Sr 30%, In 19%"}, {"frequency_cm-1": 165, "symmetry": "Au (∥ b)", "relative_intensity": 14, "raman_active": false, "kinetic_energy": "O 48%, In 23%, Ta 19%"}, {"frequency_cm-1": 172, "symmetry": "Ag", "relative_intensity": null, "raman_active": true, "kinetic_energy": "O 85%"}, {"frequency_cm-1": 180, "symmetry": "Bg", "relative_intensity": null, "raman_active": true, "kinetic_energy": "In 37%, O 34%, Sr 29%"}, {"frequency_cm-1": 187, "symmetry": "Au (∥ b)", "relative_intensity": 0, "raman_active": false, "kinetic_energy": "Ta 53%, O 40%"}, {"frequency_cm-1": 205, "symmetry": "Bu (⊥ b)", "relative_intensity": 46, "raman_active": false, "kinetic_energy": "O 51%, Ta 30%"}, {"frequency_cm-1": 222, "symmetry": "Bu (⊥ b)", "relative_intensity": 17, "raman_active": false, "kinetic_energy": "O 73%, Ta 17%"}, {"frequency_cm-1": 236, "symmetry": "Au (∥ b)", "relative_intensity": 24, "raman_active": false, "kinetic_energy": "Ta 50%, O 45%"}, {"frequency_cm-1": 265, "symmetry": "Bg", "relative_intensity": null, "raman_active": true, "kinetic_energy": "O 63%, In 35%"}, {"frequency_cm-1": 299, "symmetry": "Ag", "relative_intensity": null, "raman_active": true, "kinetic_energy": "O 100%"}, {"frequency_cm-1": 299, "symmetry": "Bu (⊥ b)", "relative_intensity": 34, "raman_active": false, "kinetic_energy": "O 74%, Ta 25%"}, {"frequency_cm-1": 315, "symmetry": "Bu (⊥ b)", "relative_intensity": 27, "raman_active": false, "kinetic_energy": "O 69%, In 17%"}, {"frequency_cm-1": 318, "symmetry": "Au (∥ b)", "relative_intensity": 33, "raman_active": false, "kinetic_energy": "O 77%, Ta 23%"}, {"frequency_cm-1": 343, "symmetry": "Au (∥ b)", "relative_intensity": 0, "raman_active": false, "kinetic_energy": "O 70%, Ta 17%"}, {"frequency_cm-1": 346, "symmetry": "Bg", "relative_intensity": null, "raman_active": true, "kinetic_energy": "O 98%"}, {"frequency_cm-1": 347, "symmetry": "Ag", "relative_intensity": null, "raman_active": true, "kinetic_energy": "O 83%, In 16%"}, {"frequency_cm-1": 372, "symmetry": "Au (∥ b)", "relative_intensity": 18, "raman_active": false, "kinetic_energy": "O 74%, Ta 26%"}, {"frequency_cm-1": 382, "symmetry": "Bu (⊥ b)", "relative_intensity": 17, "raman_active": false, "kinetic_energy": "O 81%"}, {"frequency_cm-1": 396, "symmetry": "Ag", "relative_intensity": null, "raman_active": true, "kinetic_energy": "O 97%"}, {"frequency_cm-1": 397, "symmetry": "Bg", "relative_intensity": null, "raman_active": true, "kinetic_energy": "O 97%"}, {"frequency_cm-1": 401, "symmetry": "Au (∥ b)", "relative_intensity": 0, "raman_active": false, "kinetic_energy": "O 93%"}, {"frequency_cm-1": 469, "symmetry": "Bg", "relative_intensity": null, "raman_active": true, "kinetic_energy": "O 95%"}, {"frequency_cm-1": 490, "symmetry": "Ag", "relative_intensity": null, "raman_active": true, "kinetic_energy": "O 100%"}, {"frequency_cm-1": 505, "symmetry": "Bu (⊥ b)", "relative_intensity": 100, "raman_active": false, "kinetic_energy": "O 99%", "motion": "stretches Ta–O"}, {"frequency_cm-1": 573, "symmetry": "Bu (⊥ b)", "relative_intensity": 51, "raman_active": false, "kinetic_energy": "O 95%", "motion": "stretches In–O and Ta–O"}, {"frequency_cm-1": 590, "symmetry": "Au (∥ b)", "relative_intensity": 66, "raman_active": false, "kinetic_energy": "O 94%", "motion": "stretches In–O and Ta–O"}, {"frequency_cm-1": 620, "symmetry": "Bg", "relative_intensity": null, "raman_active": true, "kinetic_energy": "O 96%", "motion": "stretches In–O and Ta–O"}, {"frequency_cm-1": 641, "symmetry": "Ag", "relative_intensity": null, "raman_active": true, "kinetic_energy": "O 96%", "motion": "stretches In–O and Ta–O"}, {"frequency_cm-1": 654, "symmetry": "Bu (⊥ b)", "relative_intensity": 34, "raman_active": false, "kinetic_energy": "O 96%", "motion": "stretches In–O and Ta–O"}, {"frequency_cm-1": 654, "symmetry": "Bg", "relative_intensity": null, "raman_active": true, "kinetic_energy": "O 98%", "motion": "stretches Ta–O and In–O"}, {"frequency_cm-1": 741, "symmetry": "Au (∥ b)", "relative_intensity": 0, "raman_active": false, "kinetic_energy": "O 98%", "motion": "stretches In–O and Ta–O"}, {"frequency_cm-1": 815, "symmetry": "Ag", "relative_intensity": null, "raman_active": true, "kinetic_energy": "O 100%", "motion": "stretches Ta–O and In–O"}, {"frequency_cm-1": 879, "symmetry": "Bg", "relative_intensity": null, "raman_active": true, "kinetic_energy": "O 99%", "motion": "stretches Ta–O"}]}, "ground_state": {"method": "r²SCAN", "program": "dft", "energy_above_hull_meV_per_atom": 105, "magnetic_order": "none"}, "notes_on_the_results": {"notes": ["The Born charges, as means over directions and each element's atoms, are 2.52 for Sr, 3.17 for In, 7.05 for Ta and −2.55 for O. A line's dipole needn't follow from the mean Born charges, since their principal values run from −6.06 to −1.18 for O."]}, "run_times": {"this_property": ["r²SCAN DFPT Γ-point phonons, permittivity and Born charges with their ground state (16 atoms, 45 k-points, further k-points of its own for the field's response): 56 s on 16 vCPUs (Intel Xeon)."]}}